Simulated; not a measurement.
{"formula": "RbCm2F8", "space_group": "C2/m", "property": "band gap", "method": {"name": "HSE06, without phonons or spin–orbit coupling", "program": "dft"}, "notes": ["HSE06 exaggerates a metal's splitting of the spins, and can make a half-metal of one that really has no such gap, or no moments.", "The calculation keeps the crystal's symmetry, so it could miss a gap that needs orbitals or charges to order, or atoms to pair.", "The remaining notes are on the crystal's structure and ground state.", "Nearly all the compounds of Cm from which the hull is built are copies of like elements' compounds, so a missing competing phase is likelier than usual.", "A partly filled 5f shell has several states in r²SCAN, and a calculation can end in one that is up to 0.1 eV per atom above the lowest, with another gap and another ranking of the magnetic orders.", "The ground state's moments on curium are the spins alone, without the orbital moments that spin–orbit coupling brings. The real moments on curium, and their order, may be quite different, or they may vanish.", "r²SCAN can choose the wrong magnetic order in a metal."], "caution": "Some of these results are doubtful; see the notes after them.", "structure": {"cell": {"a": 7.103, "b": 10.918, "c": 4.415, "beta": 97.98}, "sites": [["Rb", "2a", 0, 0, 0], ["Cm", "4h", 0, 0.3245, 0.5], ["F", "4g", 0, 0.2702, 0], ["F", "4i", 0.3982, 0, 0.2395], ["F", "8j", 0.1893, 0.1472, 0.5656]], "relaxed_in": "r²SCAN", "starting_structure": "a guess, made by putting other elements into another crystal's structure, with its cell estimated from like compounds, by learned potentials and a fit to DFT's volumes"}, "values": {"band_gap_eV": 0.0, "gap_of_one_spin_eV": 7.86}, "ground_state": {"method": "r²SCAN", "program": "dft", "energy_above_hull_meV_per_atom": 0, "band_gap_eV": 0.0, "band_gap_with_spin_orbit_eV": 0.0, "magnetic_order": "ferromagnetic", "kind_of_order_is_decided_in_this_method": false}, "notes_on_the_results": {"notes": ["The bands touch, cross or nearly do, so any gap is under 0.05 eV.", "The band edges aren't followed once the gap has closed, so how far the bands overlap or have crossed is unknown.", "It is a half-metal in HSE06: the minority spin has a gap of 7.86 eV, with the Fermi level about 2.2 eV above the gap's lower edge.", "In r²SCAN it is a half-metal too.", "The remaining notes are on the crystal's structure and ground state.", "The magnetic order is undecided, since the lowest states are too close to rank with confidence.", "The ground state's Fermi level lies about 0.2 eV below a gap of about 3.7 eV, with 1 hole between them for every 11 atoms. r²SCAN puts the filled 5f levels of curium too high and the empty ones too low, which can close a gap, and then makes its magnetic order unreliable. Such salts are usually insulators, so the real crystal may well have a gap."], "on_the_method": {"known_error": "In our tests HSE06 and r²SCAN disagreed on which magnets are half-metals, as on Co₂MnSi and Co₂FeSi, and we have no test of one spin's gap against measurement."}}, "run_times": {"this_property": ["HSE06 single point with band energies, 2 runs (11 atoms, 96 k-points, bands at 10 k-points, spin-polarised): 2.8 to 7.2 min each on 16 vCPUs.", "PBEsol+U single point, 3 runs (11 atoms, 16 k-points, spin-polarised): 10 to 14 s each on 4 vCPUs (Intel Xeon), summing to 37 s.", "PBEsol+U search for the lowest filling of the orbitals (11 atoms, 16 k-points, spin-polarised, light settings): 34 s on 4 vCPUs (Intel Xeon).", "Together these used 2.8 vCPU-hours."]}}